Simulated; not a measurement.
{"property": "segregation of a dopant, solute or vacancy to a planar fault", "host": "Cu", "host_structure": "fcc", "fault": "top of the slip by 1/6[1 1 -2] on (1 1 1)", "guest": "Rh on a site of Cu", "series": ["Guests on sites of Cu at the top of the slip by 1/6[1 1 -2] on (1 1 1) in fcc Cu"], "definition": "A segregation energy is that of the cell with the guest at a site, less that with it at the reference, 11.4 Å from the fault's middle. A negative one means that the fault binds the guest. The crystal has slipped by 0.53 of the vector, where its energy is highest, so a negative one lowers the barrier to slip.", "method": "r²SCAN, with plane waves and PAW, in a fixed periodic cell of 132 sites, in which the faults lie 23 Å apart and the guest 8.8 Å from its images. The learned potential PET-MAD, which knows no charge, relaxed 15 starts, with the guest or its neighbours pushed off each site. r²SCAN relaxed every atom, from each ideal site, keeping each start's symmetry, with each atomic plane's centre held sideways. The plane waves faded out smoothly about a cutoff of 450 eV, with Gaussian smearing of 0.2 eV, and energies are taken to zero width. It was relaxed on 4×4×1 k-points, and its energy is on 7×7×2. The DFT code's search for lower electronic states ran on each final structure, on the coarser mesh, and included magnetic ones. PBEsol and RPBE repeated the main sites as single points on r²SCAN's structures, at 360 and 360 eV. The structures were scaled by 0.997 for PBEsol and 1.027 for RPBE, which brings the pure host to that functional's own volume. There is no spin–orbit coupling, and no vibration or temperature. Neighbours are listed out to 3.08 Å, or to 1.22 times the nearest one's distance if that is more.", "known_errors": "These segregation energies haven't been checked against measurements. Wider or longer cells, or denser k-meshes, moved the energies of ten substitutional solutes in nonmagnetic elemental metals by 0.005 eV (5%) on average, and at most by 0.02. Larger cells weren't tried in compounds. A search with three times the starts and no symmetry changed one of 13 cases drawn at random, none of them an interstitial, by over 0.01 eV. That was Ni in TiN, by 0.06, which can leave its site in several directions. A metal's expansion is an estimate, corrected by the finer mesh's stress and a guessed stiffness, and can differ by 0.05 Å from its relaxed structure's.", "segregation_energy_on_the_site_nearest_the_fault's_middle_eV": {"r2SCAN": -0.003, "PBEsol": -0.001, "RPBE": 0.008}, "agreement": "Every method is within 0.01 of zero.", "lowest_site_near_the_fault": {"height_ang": -5.19, "segregation_energy_eV": {"r2SCAN": -0.008, "PBEsol": -0.007, "RPBE": -0.005}}, "sites": [{"height_ang": -1.06, "segregation_energy_eV": {"r2SCAN": -0.003, "PBEsol": -0.001, "RPBE": 0.008}, "r2SCAN": {"without_the_guest": {"neighbours_ang": "2 Cu at 2.471, 9 Cu at 2.529, 1 Cu at 3.018, 1 Cu at 3.081", "bader_charge_e": 0.0}, "neighbours_ang": "2 Cu at 2.511, 2 Cu at 2.549, 4 Cu at 2.566, 3 Cu at 2.576, 1 Cu at 2.980, 1 Cu at 3.040", "move_off_the_site_ang": 0.03, "bader_charge_e": -0.42, "segregation_on_the_coarser_mesh_eV": -0.008}}, {"height_ang": -3.13, "segregation_energy_eV": {"r2SCAN": -0.001, "PBEsol": 0.0, "RPBE": 0.002}, "r2SCAN": {"without_the_guest": {"neighbours_ang": "12 Cu at 2.529", "bader_charge_e": 0.0}, "neighbours_ang": "6 Cu at 2.556, 5 Cu at 2.563, 1 Cu at 2.566", "move_off_the_site_ang": 0.0, "bader_charge_e": -0.42, "segregation_on_the_coarser_mesh_eV": 0.001}}, {"height_ang": -5.19, "segregation_energy_eV": {"r2SCAN": -0.008, "PBEsol": -0.007, "RPBE": -0.005}, "r2SCAN": {"without_the_guest": {"neighbours_ang": "12 Cu at 2.528", "bader_charge_e": 0.0}, "neighbours_ang": "6 Cu at 2.556, 6 Cu at 2.562", "move_off_the_site_ang": 0.0, "bader_charge_e": -0.42, "segregation_on_the_coarser_mesh_eV": -0.002}}, {"height_ang": -9.32, "segregation_energy_eV": {"r2SCAN": -0.002}, "r2SCAN": {"without_the_guest": {"neighbours_ang": "12 Cu at 2.528", "bader_charge_e": 0.0}, "neighbours_ang": "6 Cu at 2.556, 6 Cu at 2.562", "move_off_the_site_ang": 0.0, "bader_charge_e": -0.42, "segregation_on_the_coarser_mesh_eV": -0.003}}, {"height_ang": -11.39, "role": "the reference", "stands_at_eV": 0.0, "r2SCAN": {"without_the_guest": {"neighbours_ang": "12 Cu at 2.528", "bader_charge_e": 0.0}, "neighbours_ang": "6 Cu at 2.556, 6 Cu at 2.562", "move_off_the_site_ang": 0.0, "bader_charge_e": -0.42}}], "change_in_the_fault's_energy_for_each_percent_of_those_sites_mJ_per_m2": {"about": "It's an estimate for dilute guests spread at random, with no segregation. One part sums the energies on the 6 atomic planes of Cu nearest the fault, and is uncertain by about 0.9, from the reference alone. The other is from the fault's own stress, as each per cent changes the lattice by +0.087%, taken as alike along all axes.", "r2SCAN": 0.0, "its_parts": {"from_the_sites": -0.7, "from_the_lattice": 0.7}}, "relaxation_volume_at_the_reference_from_the_cell's_pressure_r2SCAN_ang3": 3.0, "clean_fault_r2SCAN": {"energy_mJ_per_m2": 187, "expansion_along_the_normal_ang": 0.06, "volume_for_each_site_ang3": 11.46}, "perfect_crystal_r2SCAN": {"space_group": "Fm-3m (225)", "unstrained_cell_to_which_the_indices_refer": {"a_ang": 3.576, "b_ang": 3.576, "c_ang": 3.576, "alpha": 90.0, "beta": 90.0, "gamma": 90.0}, "bulk_modulus_at_fixed_shape_and_sites_GPa": 162}, "structures_r2SCAN": {"about": "The atoms are those nearest the guest, in Å from it, with z along the fault's normal.", "cell_ang": [[7.585, -4.379, 0.0], [0.0, 8.759, 0.0], [-0.594, -0.343, 22.775]], "at_a_height_of_-1.06_ang": ["Rh 0.000 0.000 0.000", "Cu -0.611 1.138 2.153", "Cu 0.680 -1.098 2.153", "Cu 1.280 -2.204 -0.012", "Cu -1.269 2.211 -0.012", "Cu 1.282 2.222 -0.037", "Cu 2.565 0.000 -0.037", "Cu -1.291 -2.218 -0.032", "Cu -2.566 -0.009 -0.032", "Cu -1.275 -0.736 -2.112", "Cu 0.002 1.473 -2.114", "Cu 1.276 -0.735 -2.114", "Cu -1.844 -1.065 2.085", "Cu 1.920 1.109 2.079", "Cu 0.001 -2.913 -2.090", "Cu -2.522 1.457 -2.090", "Cu 2.525 1.458 -2.101", "Cu -0.588 -3.262 2.100", "Cu -3.119 1.121 2.100", "Cu 3.196 -1.075 2.100", "Cu 0.667 3.305 2.100", "Cu -0.597 -0.345 4.178", "Cu -1.865 3.319 2.108", "Cu 1.942 -3.274 2.108", "Cu 3.784 2.185 -0.030", "Cu 0.002 -4.372 -0.026", "Cu -3.785 2.188 -0.026", "Cu -1.261 3.653 -2.094", "Cu 2.533 -2.918 -2.094", "Cu 3.800 -0.735 -2.102"], "at_the_reference": ["Rh 0.000 0.000 0.000", "Cu 1.278 2.214 0.000", "Cu 2.556 0.000 0.000", "Cu -1.278 -2.214 0.000", "Cu 1.278 -2.214 0.000", "Cu -2.556 0.000 0.000", "Cu -1.278 2.214 0.000", "Cu -1.279 -0.738 -2.094", "Cu -1.279 0.738 2.094", "Cu 0.000 1.477 -2.094", "Cu 0.000 -1.477 2.094", "Cu 1.279 -0.738 -2.094", "Cu 1.279 0.738 2.094", "Cu -2.527 -1.459 2.069", "Cu 2.527 1.459 -2.069", "Cu 2.527 -1.459 2.069", "Cu 0.000 -2.918 -2.069", "Cu 0.000 2.918 2.069", "Cu -2.527 1.459 -2.069", "Cu 3.793 2.190 0.000", "Cu 0.000 4.379 0.000", "Cu 3.793 -2.190 0.000", "Cu 3.798 -0.732 -2.072", "Cu -2.533 2.923 2.072", "Cu -1.264 3.655 -2.072", "Cu -1.265 -3.655 2.072", "Cu 1.265 3.655 -2.072", "Cu 1.264 -3.655 2.072", "Cu 2.533 -2.923 -2.072", "Cu -3.798 0.732 2.072"]}, "run_times": ["r²SCAN relaxation of the perfect crystal, in the DFT code (1 atoms): 12 s on 8 vCPUs (AMD EPYC).", "r²SCAN single points of the perfect crystal, in the DFT code (11 atoms): 170 s on 8 vCPUs (AMD EPYC).", "r²SCAN relaxations and single points along a slip, in the DFT code, 2 runs (11 atoms): 108 to 1,056 s each on 16 vCPUs (AMD EPYC).", "a search of a guest's sites and forms on the learned potential PET-MAD (132 atoms): 44 s on 16 vCPUs (Intel Xeon).", "r²SCAN runs of the wide cell without a guest, in the DFT code, 2 runs (132 atoms): 84 to 477 s each on 16 vCPUs (AMD EPYC).", "r²SCAN relaxation and single point of a guest at one site, in the DFT code, 5 runs (132 atoms): 894 to 1,343 s each on 16 vCPUs (AMD EPYC).", "PBEsol search for the perfect crystal's volume, in the DFT code (1 atoms): 4 s on 8 vCPUs (AMD EPYC).", "PBEsol single points on r²SCAN's structures, in the DFT code, 4 runs (132 atoms): 313 to 621 s each on 16 vCPUs (AMD EPYC).", "RPBE search for the perfect crystal's volume, in the DFT code (1 atoms): 6 s on 8 vCPUs (AMD EPYC).", "RPBE single points on r²SCAN's structures, in the DFT code, 4 runs (132 atoms): 420 to 654 s each on 16 vCPUs (AMD EPYC)."]}